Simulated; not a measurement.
{"material": "Amm2 BaTiO₃(010) on Cm AlGa₃N₄(010) [wurtzite (11-20)]", "family": "junctions of semiconductors and insulators", "design": {"substrate": "AlGa3N4", "film": "BaTiO3 Amm2", "fit": 1}, "method": "One abrupt interface between two stoichiometric slabs in vacuum, at 0 K, with the film strained to the substrate. The bulk runs that line the slabs up are on that build too, but HSE06's edges are from an earlier one, and keep the places that they have there against the middle of r²SCAN+rVV10's gap. Indices are on the axes of each space group's standard setting. Each crystal was relaxed beforehand in r²SCAN+rVV10 in VASP. The learned potential PET-MAD ranked its faces and endings, and with D3 chose the arrangement, and but for magnetic metals and some other magnets set the film's thinning and inner displacements and each slab's far face, which DFT at first holds as they are. On earlier builds of our DFT code (PAW, 480 eV, dipole correction), r²SCAN+rVV10 first relaxed up to 6 Å on each side of the interface, and the same atoms of each slab alone, for up to three pairs of endings. The reported pair is the one that then had the highest work of separation less the cost of its two cuts, which is the potential's less what the bare slabs gain in DFT. Our DFT code's own optimiser moved every atom of the film, in the joined cell and alone, and the substrate's outer layers in the joined cell. The bare substrate stayed as it was. Band edges are those of the unstrained bulk crystals in HSE06, plus any spin–orbit shift, lined up by the atoms' potentials in each slab's middle, and followed to the interface along any field there. The spin–orbit shifts of AlGa₃N₄ and BaTiO₃ are from r²SCAN in VASP.", "check_against_measurements": {"summary": "The valence offsets were compared with published measurements on 103 pairs, whatever face was measured, and the conduction offsets on 40, many of them derived from measured gaps. They were 0.91 and 0.93 eV off (root mean square). Half of the valence offsets were within 0.38 eV, but 19 missed by over 1 eV, and the worst by 3.9 eV. Sorted afterwards, those with a face that is said to be made neutral by a partly filled plane, or with a warning of a field, did no better than predicting no change, and those with a gap of over 6 eV were about 1.2 eV off. The work and the dipole are unchecked. About a fifth of the library was added after this comparison: most of its magnets, ordered alloys and semimetals, every crystal of over 24 atoms, and those with Pr, Nd or a noble gas.", "properties": {"valence offset": {"bar": "missed, with a mean error in a change of 0.92 eV, against a bar of 0.35 and 1.76 for predicting no change", "least_change_taken_as_resolved": "0.95 eV"}, "conduction offset": {"bar": "missed, with a mean error in a change of 0.70 eV, against a bar of 0.35 and 1.42 for predicting no change", "least_change_taken_as_resolved": "0.95 eV"}}}, "known_limit": "Our DFT code often warns that a k-mesh, which is shifted off Γ, lacks the crystal's symmetry. For 107 bulk crystals with that warning, the HSE06 gaps were within 0.1 eV of VASP's. Its effect on the slabs is untested.", "warnings": ["AlGa₃N₄ is a small ordered cell, which stands for a crystal whose mixed atoms are usually disordered. Its gap and band edges may differ from a random one's by a few tenths of an eV.", "Nothing tests how far the two crystals would react in time, or whether this interface could be grown. Other faces, endings or oxygen contents can give very different values."], "caution": "Some of these results are doubtful; see the notes after them.", "substrate": {"formula": "AlGa3N4", "space_group": "Cm", "lattice_lengths_A": [11.642, 3.161, 5.475], "face": "(010)", "cells_in_the_ending": 1, "outer_planes_before_relaxing": "AlGa₃N₄, AlGa₃N₄ at 1.6 Å", "on_the_relaxed_bare_face": "each element's outermost atom lies at a depth of 0.0 Å for N, 0.2 Å for Ga and 0.3 Å for Al", "hse06_gap_eV": 3.73, "r2scan_rvv10_gap_without_spin_orbit_coupling_eV": 2.89, "spin_orbit_coupling_included": true, "bare_ionisation_energy_eV": 6.67, "bare_electron_affinity_eV": 2.93}, "film": {"formula": "BaTiO3", "space_group": "Amm2", "lattice_lengths_A": [3.972, 5.668, 5.683], "face": "(010)", "cells_in_the_ending": 1, "outer_planes_before_relaxing": "O, BaTiO at 1.4 Å, O₂ at 2.8 Å (the cut goes through a plane of O₂, and leaves it partly filled, with O)", "on_the_relaxed_bare_face": "each element's outermost atom lies at a depth of 0.0 Å for O, 1.0 Å for Ba and 1.3 Å for Ti", "note": "The lattice lengths are the unstrained crystal's, and the bare levels the strained film's.", "hse06_gap_eV": 3.52, "r2scan_rvv10_gap_without_spin_orbit_coupling_eV": 2.44, "spin_orbit_coupling_included": true, "bare_ionisation_energy_eV": 7.0, "bare_electron_affinity_eV": 3.49}, "fit": "5 cells of BaTiO₃(010) on 2 of AlGa₃N₄(010), with [001] along [001], in 112.5 Å² and 367 atoms; the film is strained by +3.5% and −3.7% in the plane, and started at −0.3% along its normal", "values": {"valence_offset_eV": -1.88, "conduction_offset_eV": -2.1, "work_of_separation_J_per_m2": 1.6, "shortest_distance_across_A": 1.81, "interface_dipole_eV": -1.54, "alignment": "staggered (type II), with the lower conduction edge in BaTiO₃ and the higher valence edge in AlGa₃N₄"}, "standard_errors": {}, "definitions": {"valence_offset_eV": "The film's valence edge less the substrate's.", "conduction_offset_eV": "The film's conduction edge less the substrate's.", "work_of_separation_J_per_m2": "The energy to part the interface into two relaxed slabs, with the film still strained.", "shortest_distance_across_A": "The shortest distance between an atom of the substrate and one of the film.", "interface_dipole_eV": "How far joining raises the film's levels against the substrate's, from where a common vacuum level puts them."}, "search": ["the learned potential PET-MAD, with D3's dispersion, relaxed 32 placings, and has a work of separation of 1.58 J/m² for this one", "AlGa₃N₄ ends, before relaxing and in one cell of its face, in AlGa₃N₄, AlGa₃N₄ at 1.6 Å", "BaTiO₃ ends, before relaxing and in one cell of its face, in O, BaTiO at 1.4 Å, O₂ at 2.8 Å (the cut goes through a plane of O₂, and leaves it partly filled, with O)", "AlGa₃N₄'s indices are on its ordered cell's axes, and its (010) is the (11-20) face of its parent wurtzite"], "other_endings": [], "bonding": "shortest distance across 1.81 Å (O–Al, the film's atom first); contacts within 1.17 times their covalent radii and 0.7 Å of both atoms' shortest: O–Al 1.8 per nm² at 1.81–1.82 Å, O–Ga 4.4 per nm² at 1.87–2.09 Å, Ti–N 1.8 per nm² at 1.93–1.98 Å, Ba–N 5.3 per nm² at 2.66–3.18 Å", "structure": {"cell_A": [[5.475, 0.0, 0.0], [0.002, 20.548, 0.0], [0.0, 0.0, 51.84]], "symbols": "Ga Ga Ga Al N N N N Ga Ga Ga Al N N N N Ga Ga Ga Al N N N N Ga Ga Ga Al N N N N Ga Ga Ga Al N N N N Ga Ga Ga Al N N N N Ga Ga Ga Al N N N N Ga Ga Ga Al N N N N Ga Ga Ga Al N N N N Ga Ga Ga Al N N N N Ga Ga Ga Al N N N N Ga Ga Ga Al N N N N Ga Ga Ga Al N N N N Ga Ga Ga Al N N N N Ga Ga Ga Al N N N N Ga Ga Ga Al N N N N Ga Ga Ga Al N N N N Ga Ga Ga Al N N N N Ga Ga Ga Al N N N N Ga Ga Ga Al N N N N Ga Ga Ga Al N N N N Ga Ga Ga Al N N N N Ga Ga Ga Al N N N N Ga Ga Ga Al N N N N O Ba Ti O O O Ba Ti O O O Ba Ti O O O Ba Ti O O O Ba Ti O O O Ba Ti O O O Ba Ti O O O Ba Ti O O O Ba Ti O O O Ba Ti O O O Ba Ti O O O Ba Ti O O O Ba Ti O O O Ba Ti O O O Ba Ti O O O Ba Ti O O O Ba Ti O O O Ba Ti O O O Ba Ti O O O Ba Ti O O O Ba Ti O O O Ba Ti O O O Ba Ti O O O Ba Ti O O O Ba Ti O O O Ba Ti O O O Ba Ti O O O Ba Ti O O O Ba Ti O O O Ba Ti O O O Ba Ti O O O Ba Ti O O O Ba Ti O O O Ba Ti O O O Ba Ti O O", "substrate_atoms": 192, "positions_from_the_learned_potential_A": [[2.54, 5.03, 7.03], [1.08, 2.45, 7.05], [2.56, 20.45, 7.04], [1.09, 7.61, 7.07], [2.76, 3.22, 6.89], [0.88, 0.65, 6.79], [2.71, 8.36, 6.84], [0.9, 5.85, 6.83], [5.45, 10.28, 8.35], [3.67, 7.72, 8.36], [5.46, 5.15, 8.35], [3.66, 2.59, 8.39], [0.04, 8.32, 8.42], [3.65, 5.78, 8.4], [5.44, 3.2, 8.4], [3.65, 0.69, 8.39], [2.73, 5.14, 10.0], [0.92, 2.58, 10.01], [2.74, 0.01, 10.01], [0.92, 7.72, 10.01], [2.78, 3.17, 9.99], [0.9, 0.63, 9.97], [2.71, 8.34, 9.99], [0.91, 5.81, 9.98], [5.48, 10.27, 11.57], [3.65, 7.72, 11.57], [0.01, 5.16, 11.57], [3.65, 2.59, 11.57], [0.04, 8.31, 11.57], [3.65, 5.77, 11.57], [5.44, 3.21, 11.57], [3.66, 0.69, 11.57], [2.74, 5.14, 13.15], [0.91, 2.58, 13.15], [2.75, 0.02, 13.15], [0.92, 7.72, 13.15], [2.78, 3.17, 13.15], [0.91, 0.64, 13.15], [2.7, 8.34, 13.15], [0.92, 5.83, 13.15], [5.48, 10.27, 14.73], [3.65, 7.72, 14.73], [0.01, 5.16, 14.73], [3.65, 2.59, 14.73], [0.04, 8.31, 14.73], [3.65, 5.77, 14.73], [5.44, 3.21, 14.73], [3.66, 0.69, 14.73], [2.74, 5.14, 16.31], [0.91, 2.58, 16.31], [2.75, 0.02, 16.31], [0.92, 7.72, 16.31], [2.78, 3.17, 16.31], [0.91, 0.64, 16.31], [2.7, 8.34, 16.31], [0.92, 5.83, 16.31], [5.48, 10.27, 17.89], [3.65, 7.72, 17.89], [0.01, 5.16, 17.89], [3.65, 2.59, 17.89], [0.04, 8.31, 17.89], [3.65, 5.77, 17.89], [5.44, 3.21, 17.89], [3.66, 0.69, 17.89], [2.72, 5.14, 19.5], [0.9, 2.6, 19.5], [2.76, 0.04, 19.46], [0.9, 7.72, 19.49], [2.76, 3.18, 19.47], [0.92, 0.64, 19.46], [2.69, 8.33, 19.46], [0.89, 5.82, 19.49], [0.01, 10.27, 21.04], [3.62, 7.71, 21.06], [5.44, 5.16, 21.08], [3.62, 2.6, 21.06], [0.02, 8.31, 21.07], [3.59, 5.76, 21.12], [5.42, 3.2, 21.08], [3.69, 0.69, 21.01], [2.64, 5.15, 22.78], [0.85, 2.59, 22.74], [2.84, 20.5, 22.6], [0.87, 7.75, 22.72], [2.7, 3.16, 22.65], [1.03, 0.62, 22.63], [2.64, 8.41, 22.59], [0.83, 5.84, 22.68], [5.42, 10.3, 24.07], [3.65, 7.79, 24.07], [5.23, 5.09, 24.11], [3.64, 2.3, 24.06], [5.46, 8.44, 24.26], [3.49, 5.9, 24.34], [5.26, 3.17, 24.25], [3.84, 0.47, 24.08], [2.54, 15.3, 7.03], [1.08, 12.72, 7.05], [2.56, 10.17, 7.04], [1.09, 17.89, 7.07], [2.76, 13.49, 6.89], [0.88, 10.92, 6.79], [2.71, 18.64, 6.84], [0.9, 16.13, 6.83], [5.45, 0.0, 8.35], [3.67, 17.99, 8.36], [5.46, 15.43, 8.35], [3.67, 12.86, 8.39], [0.04, 18.6, 8.42], [3.65, 16.06, 8.4], [5.44, 13.48, 8.4], [3.65, 10.96, 8.39], [2.73, 15.41, 10.0], [0.92, 12.86, 10.01], [2.74, 10.29, 10.01], [0.92, 17.99, 10.01], [2.78, 13.45, 9.99], [0.9, 10.91, 9.97], [2.71, 18.61, 9.99], [0.91, 16.09, 9.98], [5.48, 20.55, 11.57], [3.65, 17.99, 11.57], [0.01, 15.43, 11.57], [3.65, 12.86, 11.57], [0.04, 18.59, 11.57], [3.65, 16.05, 11.57], [5.44, 13.48, 11.57], [3.66, 10.96, 11.57], [2.74, 15.41, 13.15], [0.92, 12.86, 13.15], [2.75, 10.29, 13.15], [0.92, 18.0, 13.15], [2.78, 13.45, 13.15], [0.91, 10.91, 13.15], [2.7, 18.62, 13.15], [0.92, 16.1, 13.15], [5.48, 20.55, 14.73], [3.65, 17.99, 14.73], [0.01, 15.43, 14.73], [3.65, 12.86, 14.73], [0.04, 18.59, 14.73], [3.65, 16.05, 14.73], [5.44, 13.48, 14.73], [3.66, 10.96, 14.73], [2.74, 15.41, 16.31], [0.92, 12.86, 16.31], [2.75, 10.29, 16.31], [0.92, 18.0, 16.31], [2.78, 13.45, 16.31], [0.91, 10.91, 16.31], [2.7, 18.62, 16.31], [0.92, 16.1, 16.31], [5.48, 20.55, 17.89], [3.65, 17.99, 17.89], [0.01, 15.43, 17.89], [3.65, 12.86, 17.89], [0.04, 18.59, 17.89], [3.65, 16.05, 17.89], [5.44, 13.48, 17.89], [3.66, 10.96, 17.89], [2.74, 15.4, 19.45], [0.93, 12.85, 19.45], [2.76, 10.28, 19.47], [0.93, 18.01, 19.46], [2.77, 13.46, 19.44], [0.93, 10.91, 19.46], [2.71, 18.63, 19.45], [0.94, 16.11, 19.44], [0.03, 0.03, 21.06], [3.68, 17.99, 20.99], [0.03, 15.43, 21.0], [3.67, 12.85, 20.99], [0.06, 18.6, 21.05], [3.69, 16.05, 20.97], [5.45, 13.49, 21.03], [3.68, 10.96, 21.02], [2.81, 15.43, 22.57], [0.95, 12.87, 22.57], [2.8, 10.35, 22.67], [0.95, 17.98, 22.59], [2.78, 13.5, 22.51], [0.97, 10.96, 22.61], [2.72, 18.57, 22.56], [1.0, 16.09, 22.55], [0.14, 20.49, 24.15], [3.7, 17.88, 24.05], [0.07, 15.46, 24.07], [3.69, 12.96, 24.03], [0.08, 18.5, 24.25], [3.76, 16.0, 24.09], [0.03, 13.52, 24.24], [3.77, 11.16, 24.1], [2.62, 17.9, 45.05], [3.96, 19.89, 44.07], [1.43, 17.76, 43.76], [1.15, 20.0, 43.85], [2.56, 17.88, 42.36], [5.22, 17.93, 42.58], [1.28, 19.87, 41.03], [4.08, 17.73, 41.07], [4.01, 20.02, 41.08], [5.36, 17.9, 39.65], [2.63, 17.9, 39.66], [4.03, 19.86, 38.23], [1.31, 17.73, 38.23], [1.28, 20.01, 38.24], [2.62, 17.9, 36.83], [5.36, 17.9, 36.83], [1.29, 19.86, 35.41], [4.05, 17.73, 35.4], [4.01, 20.01, 35.41], [5.36, 17.9, 34.0], [2.63, 17.9, 34.01], [4.03, 19.86, 32.58], [1.31, 17.73, 32.57], [1.28, 20.01, 32.59], [2.75, 17.84, 31.21], [0.07, 17.91, 31.06], [1.28, 19.82, 29.56], [3.93, 17.75, 29.8], [4.05, 19.98, 29.72], [0.1, 18.13, 27.51], [2.8, 17.84, 28.47], [3.85, 20.11, 26.76], [0.93, 17.84, 25.92], [0.81, 0.26, 25.95], [2.7, 18.15, 25.66], [2.62, 13.79, 45.05], [3.96, 15.78, 44.07], [1.43, 13.66, 43.76], [1.15, 15.89, 43.85], [2.56, 13.77, 42.36], [5.22, 13.82, 42.58], [1.28, 15.76, 41.03], [4.08, 13.62, 41.07], [4.01, 15.91, 41.08], [5.36, 13.79, 39.65], [2.63, 13.79, 39.66], [4.03, 15.75, 38.23], [1.31, 13.62, 38.23], [1.28, 15.9, 38.24], [2.62, 13.79, 36.83], [5.36, 13.79, 36.83], [1.29, 15.75, 35.41], [4.05, 13.62, 35.4], [4.01, 15.9, 35.41], [5.36, 13.79, 34.0], [2.63, 13.79, 34.01], [4.03, 15.75, 32.58], [1.31, 13.62, 32.57], [1.28, 15.9, 32.59], [2.72, 13.79, 31.22], [0.06, 13.8, 31.05], [1.28, 15.76, 29.53], [3.92, 13.65, 29.86], [4.16, 15.86, 29.72], [0.21, 13.51, 27.35], [2.87, 13.78, 28.45], [3.68, 15.7, 26.76], [1.01, 13.03, 25.83], [0.79, 16.02, 25.76], [2.75, 13.46, 25.51], [2.61, 9.68, 45.05], [3.96, 11.67, 44.07], [1.43, 9.55, 43.76], [1.15, 11.78, 43.85], [2.56, 9.66, 42.36], [5.22, 9.71, 42.58], [1.28, 11.65, 41.03], [4.08, 9.51, 41.07], [4.01, 11.8, 41.08], [5.36, 9.68, 39.65], [2.63, 9.68, 39.66], [4.03, 11.64, 38.23], [1.31, 9.51, 38.23], [1.28, 11.79, 38.24], [2.62, 9.68, 36.83], [5.36, 9.68, 36.83], [1.29, 11.64, 35.41], [4.05, 9.51, 35.4], [4.01, 11.79, 35.41], [5.36, 9.68, 34.0], [2.63, 9.68, 34.01], [4.03, 11.64, 32.58], [1.31, 9.51, 32.57], [1.28, 11.79, 32.59], [2.6, 9.72, 31.16], [5.37, 9.69, 31.14], [1.27, 11.66, 29.64], [4.1, 9.55, 29.73], [4.07, 11.78, 29.76], [5.29, 9.65, 28.3], [2.56, 9.72, 28.25], [3.88, 11.51, 26.92], [1.53, 9.28, 26.74], [0.92, 11.11, 25.94], [2.8, 8.98, 25.57], [2.61, 5.57, 45.05], [3.96, 7.56, 44.07], [1.43, 5.44, 43.76], [1.15, 7.67, 43.85], [2.56, 5.55, 42.36], [5.22, 5.6, 42.58], [1.28, 7.54, 41.03], [4.07, 5.4, 41.07], [4.01, 7.69, 41.08], [5.36, 5.57, 39.65], [2.62, 5.57, 39.66], [4.03, 7.53, 38.23], [1.31, 5.4, 38.23], [1.28, 7.68, 38.24], [2.62, 5.57, 36.83], [5.36, 5.57, 36.83], [1.29, 7.53, 35.41], [4.05, 5.4, 35.4], [4.01, 7.68, 35.41], [5.36, 5.57, 34.0], [2.62, 5.57, 34.01], [4.03, 7.53, 32.58], [1.31, 5.4, 32.57], [1.28, 7.68, 32.59], [2.64, 5.57, 31.17], [5.38, 5.57, 31.24], [1.32, 7.63, 29.84], [4.04, 5.4, 29.87], [4.01, 7.72, 29.79], [0.04, 5.58, 28.58], [2.88, 5.6, 28.34], [4.21, 7.44, 27.01], [1.3, 5.53, 27.26], [1.36, 7.53, 27.23], [0.36, 5.63, 25.79], [2.61, 1.46, 45.05], [3.96, 3.45, 44.07], [1.43, 1.33, 43.76], [1.15, 3.56, 43.85], [2.56, 1.44, 42.36], [5.22, 1.49, 42.58], [1.28, 3.43, 41.03], [4.07, 1.29, 41.07], [4.01, 3.58, 41.08], [5.36, 1.46, 39.65], [2.62, 1.46, 39.66], [4.03, 3.42, 38.23], [1.31, 1.29, 38.23], [1.28, 3.57, 38.24], [2.62, 1.46, 36.83], [5.36, 1.46, 36.83], [1.29, 3.42, 35.41], [4.05, 1.29, 35.4], [4.01, 3.57, 35.41], [5.36, 1.46, 34.0], [2.62, 1.46, 34.01], [4.03, 3.42, 32.58], [1.31, 1.29, 32.57], [1.28, 3.57, 32.59], [2.62, 1.43, 31.16], [5.36, 1.43, 31.14], [1.3, 3.36, 29.84], [4.09, 1.28, 29.72], [4.01, 3.57, 29.8], [5.27, 1.53, 28.31], [2.54, 1.37, 28.25], [4.16, 3.69, 26.93], [1.44, 1.79, 26.8], [1.32, 3.64, 27.26], [2.67, 2.24, 25.58]], "relaxed_positions_A": [[2.54, 5.03, 7.03], [1.08, 2.45, 7.05], [2.56, 20.45, 7.04], [1.09, 7.61, 7.07], [2.76, 3.22, 6.89], [0.88, 0.65, 6.79], [2.71, 8.36, 6.84], [0.9, 5.85, 6.83], [5.45, 10.28, 8.35], [3.67, 7.72, 8.36], [5.46, 5.15, 8.35], [3.66, 2.59, 8.39], [0.04, 8.32, 8.42], [3.65, 5.78, 8.4], [5.44, 3.2, 8.4], [3.65, 0.69, 8.39], [2.73, 5.14, 10.0], [0.92, 2.58, 10.01], [2.74, 0.01, 10.01], [0.92, 7.72, 10.01], [2.78, 3.17, 9.99], [0.9, 0.63, 9.97], [2.71, 8.34, 9.99], [0.91, 5.81, 9.98], [5.48, 10.27, 11.57], [3.65, 7.72, 11.57], [0.01, 5.16, 11.57], [3.65, 2.59, 11.57], [0.04, 8.31, 11.57], [3.65, 5.77, 11.57], [5.44, 3.21, 11.57], [3.66, 0.69, 11.57], [2.74, 5.14, 13.15], [0.91, 2.58, 13.15], [2.75, 0.02, 13.15], [0.92, 7.72, 13.15], [2.78, 3.17, 13.15], [0.91, 0.64, 13.15], [2.7, 8.34, 13.15], [0.92, 5.83, 13.15], [5.48, 10.27, 14.73], [3.65, 7.72, 14.73], [0.01, 5.16, 14.73], [3.65, 2.59, 14.73], [0.04, 8.31, 14.73], [3.65, 5.77, 14.73], [5.44, 3.21, 14.73], [3.66, 0.69, 14.73], [2.74, 5.14, 16.31], [0.91, 2.58, 16.31], [2.75, 0.02, 16.31], [0.92, 7.72, 16.31], [2.78, 3.17, 16.31], [0.91, 0.64, 16.31], [2.7, 8.34, 16.31], [0.92, 5.83, 16.31], [5.48, 10.27, 17.89], [3.65, 7.72, 17.89], [0.01, 5.16, 17.89], [3.65, 2.59, 17.89], [0.04, 8.31, 17.89], [3.65, 5.77, 17.89], [5.44, 3.21, 17.89], [3.66, 0.69, 17.89], [2.72, 5.14, 19.5], [0.9, 2.59, 19.5], [2.76, 0.04, 19.46], [0.9, 7.72, 19.49], [2.77, 3.18, 19.47], [0.93, 0.64, 19.47], [2.69, 8.33, 19.47], [0.89, 5.82, 19.5], [0.01, 10.26, 21.05], [3.62, 7.71, 21.06], [5.44, 5.16, 21.08], [3.62, 2.6, 21.07], [0.01, 8.31, 21.09], [3.59, 5.76, 21.13], [5.42, 3.2, 21.09], [3.69, 0.69, 21.02], [2.65, 5.14, 22.78], [0.86, 2.58, 22.75], [2.85, 20.5, 22.6], [0.86, 7.74, 22.74], [2.72, 3.15, 22.67], [1.04, 0.61, 22.64], [2.64, 8.4, 22.6], [0.83, 5.83, 22.7], [5.42, 10.29, 24.08], [3.63, 7.78, 24.08], [5.24, 5.08, 24.12], [3.65, 2.29, 24.07], [5.44, 8.42, 24.28], [3.49, 5.88, 24.36], [5.28, 3.16, 24.28], [3.86, 0.46, 24.1], [2.54, 15.3, 7.03], [1.08, 12.72, 7.05], [2.56, 10.17, 7.04], [1.09, 17.89, 7.07], [2.76, 13.49, 6.89], [0.88, 10.92, 6.79], [2.71, 18.64, 6.84], [0.9, 16.13, 6.83], [5.45, 0.0, 8.35], [3.67, 17.99, 8.36], [5.46, 15.43, 8.35], [3.67, 12.86, 8.39], [0.04, 18.6, 8.42], [3.65, 16.06, 8.4], [5.44, 13.48, 8.4], [3.65, 10.96, 8.39], [2.73, 15.41, 10.0], [0.92, 12.86, 10.01], [2.74, 10.29, 10.01], [0.92, 17.99, 10.01], [2.78, 13.45, 9.99], [0.9, 10.91, 9.97], [2.71, 18.61, 9.99], [0.91, 16.09, 9.98], [5.48, 20.55, 11.57], [3.65, 17.99, 11.57], [0.01, 15.43, 11.57], [3.65, 12.86, 11.57], [0.04, 18.59, 11.57], [3.65, 16.05, 11.57], [5.44, 13.48, 11.57], [3.66, 10.96, 11.57], [2.74, 15.41, 13.15], [0.92, 12.86, 13.15], [2.75, 10.29, 13.15], [0.92, 18.0, 13.15], [2.78, 13.45, 13.15], [0.91, 10.91, 13.15], [2.7, 18.62, 13.15], [0.92, 16.1, 13.15], [5.48, 20.55, 14.73], [3.65, 17.99, 14.73], [0.01, 15.43, 14.73], [3.65, 12.86, 14.73], [0.04, 18.59, 14.73], [3.65, 16.05, 14.73], [5.44, 13.48, 14.73], [3.66, 10.96, 14.73], [2.74, 15.41, 16.31], [0.92, 12.86, 16.31], [2.75, 10.29, 16.31], [0.92, 18.0, 16.31], [2.78, 13.45, 16.31], [0.91, 10.91, 16.31], [2.7, 18.62, 16.31], [0.92, 16.1, 16.31], [5.48, 20.55, 17.89], [3.65, 17.99, 17.89], [0.01, 15.43, 17.89], [3.65, 12.86, 17.89], [0.04, 18.59, 17.89], [3.65, 16.05, 17.89], [5.44, 13.48, 17.89], [3.66, 10.96, 17.89], [2.74, 15.4, 19.45], [0.92, 12.84, 19.45], [2.76, 10.28, 19.47], [0.93, 18.01, 19.46], [2.77, 13.45, 19.45], [0.92, 10.9, 19.47], [2.71, 18.63, 19.46], [0.94, 16.11, 19.45], [0.04, 0.03, 21.06], [3.68, 17.98, 20.99], [0.03, 15.43, 21.0], [3.67, 12.84, 20.99], [0.05, 18.6, 21.06], [3.69, 16.06, 20.98], [5.45, 13.49, 21.04], [3.68, 10.96, 21.03], [2.8, 15.43, 22.57], [0.95, 12.86, 22.58], [2.79, 10.35, 22.68], [0.95, 17.97, 22.61], [2.77, 13.5, 22.52], [0.97, 10.95, 22.62], [2.72, 18.57, 22.58], [1.0, 16.09, 22.57], [0.16, 20.47, 24.16], [3.68, 17.87, 24.06], [0.07, 15.45, 24.07], [3.68, 12.95, 24.03], [0.07, 18.48, 24.28], [3.76, 15.99, 24.1], [0.02, 13.51, 24.25], [3.77, 11.15, 24.12], [2.63, 17.89, 44.96], [3.96, 19.88, 43.98], [1.43, 17.77, 43.68], [1.15, 19.97, 43.75], [2.54, 17.87, 42.27], [5.21, 17.91, 42.5], [1.27, 19.85, 40.95], [4.08, 17.73, 40.99], [4.0, 19.99, 41.0], [5.38, 17.88, 39.6], [2.64, 17.89, 39.52], [4.04, 19.84, 38.16], [1.32, 17.73, 38.13], [1.28, 19.98, 38.15], [2.65, 17.87, 36.73], [5.39, 17.88, 36.73], [1.3, 19.83, 35.31], [4.02, 17.72, 35.3], [4.03, 19.97, 35.34], [5.41, 17.86, 33.86], [2.68, 17.88, 33.91], [4.05, 19.84, 32.47], [1.26, 17.71, 32.44], [1.3, 19.95, 32.48], [2.76, 17.84, 31.1], [0.06, 17.89, 30.98], [1.26, 19.82, 29.48], [3.92, 17.74, 29.65], [4.04, 19.99, 29.65], [-0.02, 18.09, 27.57], [2.7, 17.83, 28.39], [3.81, 20.13, 26.71], [0.9, 17.85, 25.97], [0.83, 0.24, 25.97], [2.66, 18.15, 25.64], [2.63, 13.8, 44.96], [3.96, 15.79, 43.98], [1.43, 13.68, 43.69], [1.15, 15.89, 43.76], [2.54, 13.79, 42.27], [5.21, 13.82, 42.5], [1.27, 15.77, 40.95], [4.07, 13.64, 41.01], [4.0, 15.9, 41.0], [5.38, 13.79, 39.61], [2.64, 13.8, 39.53], [4.03, 15.76, 38.15], [1.32, 13.65, 38.17], [1.27, 15.89, 38.14], [2.64, 13.8, 36.73], [5.37, 13.8, 36.73], [1.28, 15.76, 35.31], [4.0, 13.65, 35.36], [4.03, 15.89, 35.32], [5.38, 13.8, 33.88], [2.65, 13.8, 33.92], [4.03, 15.77, 32.48], [1.24, 13.64, 32.53], [1.3, 15.88, 32.45], [2.71, 13.79, 31.15], [0.04, 13.81, 30.99], [1.26, 15.72, 29.45], [3.91, 13.63, 29.8], [4.14, 15.86, 29.6], [0.16, 13.53, 27.35], [2.82, 13.74, 28.4], [3.64, 15.68, 26.73], [0.99, 13.03, 25.85], [0.78, 16.05, 25.77], [2.73, 13.46, 25.5], [2.62, 9.68, 44.97], [3.95, 11.68, 44.0], [1.42, 9.55, 43.69], [1.15, 11.8, 43.76], [2.53, 9.67, 42.28], [5.19, 9.71, 42.54], [1.27, 11.66, 40.97], [4.08, 9.52, 41.02], [4.0, 11.81, 41.02], [5.38, 9.68, 39.64], [2.64, 9.69, 39.55], [4.03, 11.66, 38.19], [1.33, 9.53, 38.18], [1.27, 11.81, 38.16], [2.62, 9.7, 36.77], [5.36, 9.7, 36.79], [1.28, 11.67, 35.36], [4.06, 9.54, 35.38], [4.01, 11.82, 35.36], [5.37, 9.71, 33.98], [2.64, 9.72, 33.96], [4.02, 11.64, 32.54], [1.33, 9.57, 32.56], [1.27, 11.81, 32.51], [2.61, 9.73, 31.15], [5.38, 9.7, 31.13], [1.26, 11.66, 29.62], [4.1, 9.55, 29.72], [4.07, 11.76, 29.73], [5.29, 9.63, 28.27], [2.55, 9.72, 28.26], [3.86, 11.49, 26.89], [1.51, 9.28, 26.75], [0.92, 11.12, 25.95], [2.78, 8.97, 25.58], [2.61, 5.55, 44.97], [3.95, 7.56, 44.01], [1.42, 5.42, 43.69], [1.15, 7.67, 43.76], [2.53, 5.54, 42.27], [5.19, 5.58, 42.54], [1.27, 7.54, 40.97], [4.07, 5.39, 41.01], [4.0, 7.69, 41.03], [5.39, 5.55, 39.65], [2.64, 5.56, 39.56], [4.03, 7.54, 38.2], [1.32, 5.39, 38.18], [1.28, 7.69, 38.18], [2.63, 5.56, 36.78], [5.36, 5.57, 36.81], [1.29, 7.55, 35.39], [4.04, 5.39, 35.4], [4.02, 7.71, 35.39], [5.41, 5.57, 34.03], [2.67, 5.57, 33.99], [4.04, 7.57, 32.6], [1.28, 5.4, 32.64], [1.29, 7.72, 32.61], [2.64, 5.57, 31.21], [5.38, 5.58, 31.28], [1.32, 7.62, 29.87], [4.02, 5.4, 29.91], [4.02, 7.71, 29.8], [0.04, 5.58, 28.61], [2.88, 5.59, 28.39], [4.19, 7.43, 27.02], [1.28, 5.55, 27.28], [1.37, 7.52, 27.24], [0.33, 5.63, 25.82], [2.62, 1.44, 44.96], [3.95, 3.44, 44.0], [1.43, 1.31, 43.68], [1.15, 3.53, 43.75], [2.54, 1.42, 42.27], [5.2, 1.46, 42.51], [1.27, 3.41, 40.96], [4.08, 1.27, 41.0], [4.0, 3.56, 41.02], [5.38, 1.43, 39.62], [2.64, 1.43, 39.54], [4.03, 3.4, 38.18], [1.33, 1.27, 38.15], [1.28, 3.56, 38.17], [2.63, 1.42, 36.75], [5.36, 1.43, 36.76], [1.29, 3.38, 35.37], [4.06, 1.25, 35.33], [4.02, 3.56, 35.37], [5.38, 1.41, 33.94], [2.64, 1.4, 33.93], [4.03, 3.37, 32.59], [1.33, 1.22, 32.49], [1.29, 3.57, 32.61], [2.63, 1.42, 31.13], [5.37, 1.41, 31.1], [1.29, 3.39, 29.86], [4.08, 1.29, 29.66], [4.02, 3.56, 29.82], [5.27, 1.55, 28.26], [2.55, 1.39, 28.27], [4.13, 3.72, 26.94], [1.43, 1.8, 26.8], [1.32, 3.65, 27.26], [2.68, 2.22, 25.6]], "largest_force_eV_per_A": 0.044}, "notes_on_the_results": {"warnings": ["BaTiO₃'s bare levels, and so the dipole, are those of its partly filled plane, and may be far from a real surface's. So may the line-up, where the crystals hardly bond.", "The joined cell has rearranged, moving an atom of O in BaTiO₃ by 2.3 Å, and another search could end elsewhere.", "Alone, the slab of BaTiO₃ has rearranged, moving an atom of O by 2.7 Å, much as in the joined cell. Its bare levels are that slab's, and the work is measured against it.", "In the joined cell, through much of the slab of BaTiO₃, some distances between neighbours have changed by about 0.3 Å beyond any strain, so it may no longer have the structure that is named.", "The film is thin, and has vacuum above it, so one under an electrode could keep more polarisation. Where the cell is wide enough, it may have lost its field by splitting into columns that are polarised in opposite directions, in a pattern that depends on the cell and can differ between the joined cell and the film alone. The comparison with measurements had nearly rigid films, and doesn't test a freed one."]}, "run_times": ["structure search with the learned potential PET-MAD and D3 (367 atoms): 1,730 s on 16 vCPUs (AMD EPYC).", "r²SCAN+rVV10 potentials and edges of a bulk crystal in our DFT code, 2 runs (5 to 8 atoms): 8 to 17 s each on 16 vCPUs (Intel Xeon).", "HSE06 band edges of a bulk crystal in our DFT code, 2 runs (5 to 8 atoms): 14 to 19 s each on 16 vCPUs (Intel Xeon).", "r²SCAN+rVV10 relaxation of a slab in our DFT code (367 atoms): 1,327 s on 60 vCPUs (Intel Xeon).", "r²SCAN+rVV10 single point of a slab in our DFT code (367 atoms): 485 s on 60 vCPUs (AMD EPYC).", "r²SCAN+rVV10 relaxation of a slab in our DFT code, 2 runs (175 to 192 atoms): 321 to 346 s each on 16 vCPUs (AMD EPYC).", "r²SCAN+rVV10 single point of a slab in our DFT code, 2 runs (175 to 192 atoms): 179 to 238 s each on 16 vCPUs (AMD EPYC, Intel Xeon).", "r²SCAN+rVV10 single point of a slab in our DFT code, 2 runs (367 atoms): 349 to 692 s each on 32 vCPUs (Intel Xeon).", "r²SCAN+rVV10 single point of a slab in our DFT code, 3 runs (175 to 192 atoms): 169 to 473 s each on 16 vCPUs (Intel Xeon).", "potentials and band edges of a bulk crystal in our DFT code, in r²SCAN+rVV10, 2 runs (5 to 8 atoms): 5 to 11 s each on 16 vCPUs (AMD EPYC, Intel Xeon).", "r²SCAN+rVV10 relaxation of a slab in our DFT code, by its own optimiser, 2 runs (175 to 367 atoms): 240 to 2,388 s each on 32 vCPUs (Intel Xeon).", "HSE06 band edges of AlGa₃N₄, at listed points and over the zone, in our DFT code (8 atoms): 19 s on 16 vCPUs (AMD EPYC).", "HSE06 band edges of BaTiO₃, at listed points and over the zone, in our DFT code (5 atoms): 12 s on 16 vCPUs (Intel Xeon)."]}